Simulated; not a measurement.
{"material": "Cm ScAl₃N₄(010) [wurtzite (11-20)] on Fdd2 PtF₄(110)", "family": "junctions of semiconductors and insulators", "design": {"substrate": "PtF4", "film": "ScAl3N4", "fit": 1}, "method": "One abrupt interface between two stoichiometric slabs in vacuum, at 0 K, with the film strained to the substrate. Indices are on the axes of each space group's standard setting. Each crystal was relaxed beforehand in r²SCAN+rVV10 in VASP. The learned potential PET-MAD ranked its faces and endings, and with D3 chose the arrangement, and but for magnetic metals and some other magnets set the film's thinning and inner displacements and each slab's far face, which DFT holds as they are. r²SCAN+rVV10 in our DFT code (PAW, 480 eV, dipole correction) relaxed up to 6 Å on each side of the interface, and the same atoms of each slab alone, for up to three pairs of endings. The values are those of the pair with the highest work of separation less the cost of its two cuts, which is the potential's less what the bare slabs gain in DFT. Band edges are those of the unstrained bulk crystals in HSE06, plus any spin–orbit shift from r²SCAN in VASP, lined up by the atoms' potentials in each slab's middle, and followed to the interface along any field there.", "check_against_measurements": {"summary": "The valence offsets were compared with published measurements on 103 pairs, whatever face was measured, and the conduction offsets on 40, many of them derived from measured gaps. They were 0.91 and 0.93 eV off (root mean square). Half of the valence offsets were within 0.38 eV, but 19 missed by over 1 eV, and the worst by 3.9 eV. Sorted afterwards, those with a face that is said to be made neutral by a partly filled plane, or with a warning of a field, did no better than predicting no change, and those with a gap of over 6 eV were about 1.2 eV off. The work and the dipole are unchecked. About a fifth of the library was added after this comparison: most of its magnets, ordered alloys and semimetals, every crystal of over 24 atoms, and those with Pr, Nd or a noble gas.", "properties": {"valence offset": {"bar": "missed, with a mean error in a change of 0.92 eV, against a bar of 0.35 and 1.76 for predicting no change", "least_change_taken_as_resolved": "0.95 eV"}, "conduction offset": {"bar": "missed, with a mean error in a change of 0.70 eV, against a bar of 0.35 and 1.42 for predicting no change", "least_change_taken_as_resolved": "0.95 eV"}}}, "known_limit": "Our DFT code often warns that a k-mesh, which is shifted off Γ, lacks the crystal's symmetry. For 107 bulk crystals with that warning, the HSE06 gaps were within 0.1 eV of VASP's. Its effect on the slabs is untested.", "warnings": ["ScAl₃N₄ is a small ordered cell, which stands for a crystal whose mixed atoms are usually disordered. Its gap and band edges may differ from a random one's by a few tenths of an eV.", "Nothing tests how far the two crystals would react in time, or whether this interface could be grown. Other faces, endings or oxygen contents can give very different values."], "caution": "Some of these results are doubtful; see the notes after them.", "substrate": {"formula": "PtF4", "space_group": "Fdd2", "lattice_lengths_A": [9.236, 9.595, 5.534], "face": "(110)", "cells_in_the_ending": 1, "outer_planes_before_relaxing": "F, F at 0.6 Å, Pt₂F₂ at 1.8 Å, F₂ at 2.2 Å (the cut goes through a plane of F₂, and leaves it partly filled, with F)", "on_the_relaxed_bare_face": "each element's outermost atom lies at a depth of 0.0 Å for F and 1.9 Å for Pt", "hse06_gap_eV": 3.3, "r2scan_rvv10_gap_without_spin_orbit_coupling_eV": 1.82, "spin_orbit_coupling_included": true, "bare_ionisation_energy_eV": 9.98, "bare_electron_affinity_eV": 6.68}, "film": {"formula": "ScAl3N4", "space_group": "Cm", "lattice_lengths_A": [11.554, 3.202, 5.592], "face": "(010)", "cells_in_the_ending": 1, "outer_planes_before_relaxing": "ScAl₃N₄, ScAl₃N₄ at 1.6 Å", "on_the_relaxed_bare_face": "each element's outermost atom lies at a depth of 0.0 Å for Sc, 0.1 Å for N and 0.4 Å for Al", "note": "The lattice lengths are the unstrained crystal's, and the bare levels the strained film's.", "hse06_gap_eV": 5.04, "r2scan_rvv10_gap_without_spin_orbit_coupling_eV": 4.23, "spin_orbit_coupling_included": false, "bare_ionisation_energy_eV": 6.02, "bare_electron_affinity_eV": 0.98}, "fit": "2 cells of ScAl₃N₄(010) on 3 of PtF₄(110), with [001] along [001], in 110.5 Å² and 372 atoms; the film is strained by −1.0% and −1.2% in the plane and +1.0% along its normal", "values": {"valence_offset_eV": -0.25, "conduction_offset_eV": 1.49, "work_of_separation_J_per_m2": 2.79, "shortest_distance_across_A": 1.72, "interface_dipole_eV": -4.21, "alignment": "straddling (type I), with the lower conduction edge in PtF₄ and the higher valence edge in PtF₄"}, "standard_errors": {}, "definitions": {"valence_offset_eV": "The film's valence edge less the substrate's.", "conduction_offset_eV": "The film's conduction edge less the substrate's.", "work_of_separation_J_per_m2": "The energy to part the interface into two relaxed slabs, with the film still strained.", "shortest_distance_across_A": "The shortest distance between an atom of the substrate and one of the film.", "interface_dipole_eV": "How far joining raises the film's levels against the substrate's, from where a common vacuum level puts them."}, "search": ["the learned potential PET-MAD, with D3's dispersion, relaxed 32 placings, and has a work of separation of 2.33 J/m² for this one", "PtF₄ ends, before relaxing and in one cell of its face, in F, F at 0.6 Å, Pt₂F₂ at 1.8 Å, F₂ at 2.2 Å (the cut goes through a plane of F₂, and leaves it partly filled, with F)", "ScAl₃N₄ ends, before relaxing and in one cell of its face, in ScAl₃N₄, ScAl₃N₄ at 1.6 Å", "ScAl₃N₄'s indices are on its ordered cell's axes, and its (010) is the (11-20) face of its parent wurtzite"], "other_endings": [], "bonding": "shortest distance across 1.72 Å (Al–F, the film's atom first); contacts within 1.17 times their covalent radii and 0.7 Å of both atoms' shortest: Al–F 6.3 per nm² at 1.72–1.81 Å, N–Pt 1.8 per nm² at 1.89–2.23 Å, Sc–F 4.5 per nm² at 2.09–2.39 Å", "structure": {"cell_A": [[5.534, 0.0, 0.0], [0.0, 19.977, 0.0], [0.0, 0.0, 53.76]], "symbols": "F F F F Pt Pt F F F F F F F F Pt Pt F F F F F F F F Pt Pt F F F F F F F F Pt Pt F F F F F F F F Pt Pt F F F F F F F F Pt Pt F F F F F F F F Pt Pt F F F F F F F F Pt Pt F F F F F F F F Pt Pt F F F F F F F F Pt Pt F F F F F F F F Pt Pt F F F F F F F F Pt Pt F F F F F F F F Pt Pt F F F F F F F F Pt Pt F F F F F F F F Pt Pt F F F F F F F F Pt Pt F F F F F F F F Pt Pt F F F F F F F F Pt Pt F F F F Sc Al Al Al N N N N Sc Al Al Al N N N N Sc Al Al Al N N N N Sc Al Al Al N N N N Sc Al Al Al N N N N Sc Al Al Al N N N N Sc Al Al Al N N N N Sc Al Al Al N N N N Sc Al Al Al N N N N Sc Al Al Al N N N N Sc Al Al Al N N N N Sc Al Al Al N N N N Sc Al Al Al N N N N Sc Al Al Al N N N N Sc Al Al Al N N N N Sc Al Al Al N N N N Sc Al Al Al N N N N Sc Al Al Al N N N N Sc Al Al Al N N N N Sc Al Al Al N N N N Sc Al Al Al N N N N Sc Al Al Al N N N N Sc Al Al Al N N N N Sc Al Al Al N N N N", "substrate_atoms": 180, "positions_from_the_learned_potential_A": [[4.12, 5.76, 7.16], [3.24, 2.82, 7.22], [5.43, 0.72, 8.84], [2.69, 0.7, 8.77], [2.77, 2.65, 8.99], [4.16, 6.0, 9.01], [2.7, 4.6, 9.2], [5.44, 4.63, 9.2], [3.84, 2.45, 10.54], [1.38, 2.5, 10.54], [4.1, 6.28, 11.02], [1.27, 6.31, 11.1], [2.65, 4.17, 12.24], [5.44, 4.18, 12.18], [5.51, 6.12, 12.45], [1.39, 2.81, 12.46], [5.44, 1.42, 12.67], [2.66, 1.46, 12.75], [1.25, 5.94, 13.84], [4.03, 5.94, 13.84], [1.26, 3.15, 14.4], [4.01, 3.16, 14.41], [5.4, 0.99, 15.52], [2.65, 1.0, 15.53], [2.74, 2.95, 15.79], [4.12, 6.28, 15.79], [2.65, 4.9, 16.04], [5.4, 4.91, 16.05], [4.01, 2.74, 17.16], [1.26, 2.74, 17.17], [4.03, 6.61, 17.73], [1.25, 6.62, 17.74], [2.63, 4.44, 18.85], [5.41, 4.45, 18.86], [5.5, 6.4, 19.11], [1.35, 3.08, 19.11], [5.41, 1.7, 19.37], [2.63, 1.71, 19.38], [1.25, 6.19, 20.49], [4.03, 6.2, 20.5], [1.26, 3.41, 21.05], [4.01, 3.41, 21.06], [5.4, 1.2, 22.27], [2.65, 1.25, 22.13], [2.76, 3.17, 22.44], [4.16, 6.53, 22.45], [2.71, 5.11, 22.69], [5.41, 5.14, 22.67], [4.09, 2.97, 23.77], [1.49, 2.77, 24.0], [3.82, 0.17, 24.36], [0.76, 0.24, 24.9], [2.94, 4.67, 25.5], [0.3, 4.55, 25.58], [0.55, 6.58, 25.71], [1.75, 3.26, 25.89], [0.42, 1.82, 26.78], [3.26, 2.13, 26.41], [5.21, 6.58, 27.53], [1.66, 3.86, 27.77], [4.12, 12.41, 7.16], [3.24, 9.48, 7.22], [5.43, 7.38, 8.84], [2.69, 7.36, 8.77], [2.77, 9.31, 8.99], [4.16, 12.65, 9.01], [2.7, 11.26, 9.2], [5.44, 11.29, 9.2], [3.84, 9.11, 10.54], [1.38, 9.16, 10.54], [4.1, 12.94, 11.02], [1.27, 12.97, 11.1], [2.65, 10.83, 12.24], [5.44, 10.84, 12.18], [5.51, 12.78, 12.45], [1.39, 9.47, 12.46], [5.44, 8.08, 12.67], [2.66, 8.12, 12.75], [1.25, 12.6, 13.84], [4.03, 12.6, 13.84], [1.26, 9.81, 14.4], [4.01, 9.82, 14.41], [5.4, 7.65, 15.52], [2.65, 7.65, 15.53], [2.74, 9.61, 15.79], [4.12, 12.94, 15.79], [2.65, 11.56, 16.04], [5.4, 11.57, 16.05], [4.01, 9.4, 17.16], [1.26, 9.4, 17.17], [4.03, 13.27, 17.73], [1.25, 13.27, 17.74], [2.63, 11.1, 18.85], [5.41, 11.11, 18.86], [5.5, 13.06, 19.11], [1.35, 9.73, 19.11], [5.41, 8.36, 19.37], [2.63, 8.37, 19.38], [1.25, 12.85, 20.49], [4.03, 12.86, 20.5], [1.26, 10.07, 21.05], [4.01, 10.07, 21.06], [5.42, 7.9, 22.23], [2.74, 7.99, 22.22], [2.77, 9.94, 22.45], [4.08, 13.25, 22.49], [2.63, 11.88, 22.67], [5.4, 11.94, 22.75], [4.07, 9.87, 23.81], [1.47, 9.99, 24.02], [4.19, 6.76, 24.34], [1.45, 6.71, 24.09], [3.1, 11.12, 26.43], [0.23, 11.16, 26.34], [0.01, 14.07, 26.95], [1.7, 9.85, 25.95], [0.26, 8.55, 25.72], [3.01, 8.48, 25.82], [1.51, 13.1, 27.83], [1.52, 9.57, 27.89], [4.12, 19.07, 7.16], [3.24, 16.14, 7.22], [5.43, 14.03, 8.84], [2.69, 14.02, 8.77], [2.77, 15.97, 8.99], [4.16, 19.31, 9.01], [2.7, 17.92, 9.2], [5.44, 17.95, 9.2], [3.84, 15.77, 10.54], [1.38, 15.82, 10.54], [4.1, 19.6, 11.02], [1.27, 19.63, 11.1], [2.65, 17.49, 12.24], [5.44, 17.5, 12.18], [5.51, 19.44, 12.45], [1.39, 16.13, 12.46], [5.44, 14.74, 12.67], [2.66, 14.78, 12.75], [1.25, 19.26, 13.84], [4.03, 19.26, 13.84], [1.26, 16.47, 14.4], [4.01, 16.48, 14.41], [5.4, 14.3, 15.52], [2.65, 14.31, 15.53], [2.74, 16.27, 15.79], [4.12, 19.6, 15.79], [2.65, 18.22, 16.04], [5.4, 18.23, 16.05], [4.01, 16.05, 17.16], [1.26, 16.06, 17.17], [4.03, 19.93, 17.73], [1.25, 19.93, 17.74], [2.63, 17.76, 18.85], [5.41, 17.77, 18.86], [5.5, 19.72, 19.11], [1.35, 16.39, 19.11], [5.41, 15.02, 19.37], [2.63, 15.03, 19.38], [1.25, 19.51, 20.49], [4.03, 19.52, 20.5], [1.26, 16.73, 21.05], [4.01, 16.73, 21.06], [5.39, 14.58, 22.29], [2.62, 14.62, 22.21], [2.7, 16.57, 22.43], [4.07, 19.86, 22.49], [2.59, 18.51, 22.68], [5.37, 18.55, 22.79], [3.95, 16.45, 23.81], [1.06, 16.41, 23.71], [3.89, 13.53, 24.34], [0.89, 13.49, 25.36], [2.24, 17.97, 25.54], [4.85, 18.02, 25.78], [5.3, 19.82, 26.49], [0.86, 16.72, 25.63], [4.71, 15.51, 25.83], [2.3, 15.5, 25.8], [1.93, 19.43, 27.49], [0.67, 16.94, 27.7], [1.72, 7.21, 46.6], [5.47, 4.98, 46.02], [1.41, 2.43, 46.16], [0.02, 9.86, 46.13], [5.31, 6.74, 46.33], [1.58, 4.23, 46.25], [5.41, 11.6, 46.54], [1.66, 9.15, 46.25], [4.37, 12.22, 44.91], [2.53, 9.8, 44.77], [4.41, 7.34, 44.81], [2.57, 4.81, 44.76], [2.39, 11.71, 44.77], [4.39, 9.29, 44.75], [2.67, 6.67, 44.89], [4.39, 4.31, 44.71], [1.65, 7.27, 43.21], [5.28, 4.88, 43.11], [1.58, 2.34, 43.15], [5.33, 9.8, 43.12], [5.18, 6.78, 43.16], [1.6, 4.3, 43.15], [5.38, 11.67, 43.22], [1.64, 9.34, 43.13], [4.39, 12.28, 41.55], [2.5, 9.88, 41.55], [4.36, 7.33, 41.55], [2.54, 4.81, 41.55], [2.4, 11.78, 41.55], [4.35, 9.29, 41.55], [2.64, 6.67, 41.55], [4.39, 4.36, 41.55], [1.63, 7.29, 39.93], [5.27, 4.88, 39.93], [1.59, 2.34, 39.93], [5.3, 9.8, 39.93], [5.17, 6.79, 39.93], [1.59, 4.29, 39.93], [5.41, 11.66, 39.93], [1.63, 9.36, 39.93], [4.39, 12.28, 38.32], [2.5, 9.88, 38.31], [4.36, 7.33, 38.32], [2.54, 4.81, 38.31], [2.4, 11.78, 38.31], [4.35, 9.29, 38.31], [2.64, 6.67, 38.32], [4.39, 4.36, 38.31], [1.63, 7.29, 36.7], [5.27, 4.88, 36.7], [1.59, 2.34, 36.7], [5.3, 9.8, 36.7], [5.17, 6.79, 36.7], [1.59, 4.29, 36.7], [5.41, 11.66, 36.7], [1.63, 9.36, 36.7], [4.39, 12.28, 35.08], [2.5, 9.88, 35.08], [4.36, 7.33, 35.08], [2.54, 4.81, 35.08], [2.4, 11.78, 35.08], [4.35, 9.29, 35.08], [2.64, 6.67, 35.08], [4.39, 4.36, 35.08], [1.6, 7.26, 33.46], [5.27, 4.84, 33.48], [1.56, 2.34, 33.48], [5.32, 9.84, 33.52], [5.16, 6.75, 33.49], [1.59, 4.28, 33.52], [5.36, 11.71, 33.4], [1.6, 9.32, 33.57], [4.41, 12.17, 31.58], [2.52, 9.85, 32.05], [4.34, 7.33, 31.9], [2.57, 4.78, 31.93], [2.46, 11.74, 32.04], [4.37, 9.3, 31.96], [2.63, 6.64, 31.87], [4.4, 4.27, 31.93], [1.61, 7.19, 30.19], [5.28, 4.88, 30.35], [1.72, 2.37, 30.32], [5.39, 9.69, 30.36], [5.14, 6.8, 30.3], [1.6, 4.31, 30.38], [0.1, 11.53, 30.03], [1.66, 9.24, 30.52], [4.72, 11.37, 28.16], [2.67, 10.0, 29.19], [4.24, 7.42, 28.7], [2.68, 4.86, 28.86], [3.04, 11.85, 29.26], [4.33, 9.29, 28.85], [2.6, 6.65, 28.55], [4.35, 4.21, 28.96], [1.72, 17.2, 46.6], [5.47, 14.97, 46.02], [1.41, 12.42, 46.16], [0.02, 19.84, 46.13], [5.31, 16.73, 46.33], [1.58, 14.22, 46.25], [5.41, 1.61, 46.54], [1.66, 19.14, 46.25], [4.37, 2.23, 44.91], [2.53, 19.79, 44.77], [4.41, 17.33, 44.81], [2.57, 14.8, 44.76], [2.39, 1.72, 44.77], [4.39, 19.28, 44.75], [2.67, 16.66, 44.89], [4.39, 14.3, 44.71], [1.65, 17.26, 43.21], [5.28, 14.87, 43.11], [1.58, 12.32, 43.15], [5.33, 19.79, 43.12], [5.18, 16.77, 43.16], [1.6, 14.28, 43.15], [5.38, 1.68, 43.22], [1.64, 19.32, 43.13], [4.39, 2.29, 41.55], [2.5, 19.87, 41.55], [4.36, 17.32, 41.55], [2.54, 14.8, 41.55], [2.4, 1.79, 41.55], [4.35, 19.28, 41.55], [2.64, 16.66, 41.55], [4.39, 14.35, 41.55], [1.63, 17.27, 39.93], [5.27, 14.87, 39.93], [1.59, 12.33, 39.93], [5.3, 19.79, 39.93], [5.17, 16.78, 39.93], [1.59, 14.28, 39.93], [5.41, 1.67, 39.93], [1.63, 19.35, 39.93], [4.39, 2.29, 38.32], [2.5, 19.87, 38.31], [4.36, 17.32, 38.32], [2.54, 14.8, 38.31], [2.4, 1.79, 38.31], [4.35, 19.28, 38.31], [2.64, 16.66, 38.32], [4.39, 14.35, 38.31], [1.63, 17.27, 36.7], [5.27, 14.87, 36.7], [1.59, 12.33, 36.7], [5.3, 19.79, 36.7], [5.17, 16.78, 36.7], [1.59, 14.28, 36.7], [5.41, 1.67, 36.7], [1.63, 19.35, 36.7], [4.39, 2.29, 35.08], [2.5, 19.87, 35.08], [4.36, 17.32, 35.08], [2.54, 14.8, 35.08], [2.4, 1.79, 35.08], [4.35, 19.28, 35.08], [2.64, 16.66, 35.08], [4.39, 14.35, 35.08], [1.68, 17.23, 33.37], [5.28, 14.85, 33.47], [1.56, 12.36, 33.52], [5.34, 19.81, 33.44], [5.2, 16.75, 33.47], [1.61, 14.32, 33.48], [5.36, 1.7, 33.38], [1.65, 19.3, 33.48], [4.41, 2.19, 31.57], [2.56, 19.81, 31.86], [4.47, 17.36, 31.82], [2.63, 14.77, 31.88], [2.43, 1.74, 31.97], [4.46, 19.29, 31.79], [2.75, 16.63, 31.72], [4.45, 14.26, 31.85], [1.93, 17.03, 29.93], [5.42, 14.86, 30.35], [1.7, 12.27, 30.44], [5.52, 19.7, 30.11], [5.43, 16.75, 30.29], [1.68, 14.21, 30.33], [0.1, 1.57, 29.96], [1.79, 19.1, 30.27], [4.56, 2.38, 28.28], [2.81, 19.86, 28.86], [4.69, 17.25, 28.62], [2.69, 14.11, 28.74], [2.99, 1.64, 29.27], [4.5, 19.09, 28.57], [3.45, 15.83, 28.54], [4.49, 14.58, 28.71]], "relaxed_positions_A": [[4.12, 5.76, 7.16], [3.24, 2.82, 7.22], [5.43, 0.72, 8.84], [2.69, 0.7, 8.77], [2.77, 2.65, 8.99], [4.16, 6.0, 9.01], [2.7, 4.6, 9.2], [5.44, 4.63, 9.2], [3.84, 2.45, 10.54], [1.38, 2.5, 10.54], [4.1, 6.28, 11.02], [1.27, 6.31, 11.1], [2.65, 4.17, 12.24], [5.44, 4.18, 12.18], [5.51, 6.12, 12.45], [1.39, 2.81, 12.46], [5.44, 1.42, 12.67], [2.66, 1.46, 12.75], [1.25, 5.94, 13.84], [4.03, 5.94, 13.84], [1.26, 3.15, 14.4], [4.01, 3.16, 14.41], [5.4, 0.99, 15.52], [2.65, 1.0, 15.53], [2.74, 2.95, 15.79], [4.12, 6.28, 15.79], [2.65, 4.9, 16.04], [5.4, 4.91, 16.05], [4.01, 2.74, 17.16], [1.26, 2.74, 17.17], [4.03, 6.61, 17.73], [1.25, 6.62, 17.74], [2.63, 4.44, 18.85], [5.41, 4.45, 18.86], [5.5, 6.4, 19.11], [1.35, 3.08, 19.11], [5.41, 1.7, 19.37], [2.63, 1.71, 19.38], [1.25, 6.19, 20.49], [4.03, 6.2, 20.5], [1.26, 3.41, 21.05], [4.01, 3.41, 21.06], [5.38, 1.21, 22.27], [2.63, 1.24, 22.15], [2.76, 3.17, 22.43], [4.12, 6.52, 22.44], [2.68, 5.11, 22.67], [5.35, 5.11, 22.65], [4.05, 2.98, 23.8], [1.48, 2.78, 23.98], [3.87, 0.17, 24.34], [0.89, 0.26, 25.08], [2.82, 4.76, 25.4], [0.23, 4.55, 25.55], [0.48, 6.56, 25.64], [1.73, 3.3, 25.86], [0.47, 1.88, 26.89], [3.3, 2.24, 26.34], [5.24, 6.64, 27.52], [1.66, 3.97, 27.7], [4.12, 12.41, 7.16], [3.24, 9.48, 7.22], [5.43, 7.38, 8.84], [2.69, 7.36, 8.77], [2.77, 9.31, 8.99], [4.16, 12.65, 9.01], [2.7, 11.26, 9.2], [5.44, 11.29, 9.2], [3.84, 9.11, 10.54], [1.38, 9.16, 10.54], [4.1, 12.94, 11.02], [1.27, 12.97, 11.1], [2.65, 10.83, 12.24], [5.44, 10.84, 12.18], [5.51, 12.78, 12.45], [1.39, 9.47, 12.46], [5.44, 8.08, 12.67], [2.66, 8.12, 12.75], [1.25, 12.6, 13.84], [4.03, 12.6, 13.84], [1.26, 9.81, 14.4], [4.01, 9.82, 14.41], [5.4, 7.65, 15.52], [2.65, 7.65, 15.53], [2.74, 9.61, 15.79], [4.12, 12.94, 15.79], [2.65, 11.56, 16.04], [5.4, 11.57, 16.05], [4.01, 9.4, 17.16], [1.26, 9.4, 17.17], [4.03, 13.27, 17.73], [1.25, 13.27, 17.74], [2.63, 11.1, 18.85], [5.41, 11.11, 18.86], [5.5, 13.06, 19.11], [1.35, 9.73, 19.11], [5.41, 8.36, 19.37], [2.63, 8.37, 19.38], [1.25, 12.85, 20.49], [4.03, 12.86, 20.5], [1.26, 10.07, 21.05], [4.01, 10.07, 21.06], [5.37, 7.91, 22.2], [2.71, 7.96, 22.21], [2.76, 9.92, 22.44], [4.07, 13.2, 22.48], [2.59, 11.85, 22.64], [5.35, 11.85, 22.72], [4.02, 9.81, 23.83], [1.4, 9.98, 23.95], [4.1, 6.75, 24.33], [1.34, 6.69, 23.99], [3.13, 10.96, 26.33], [0.25, 11.18, 26.35], [-0.79, 14.33, 27.26], [1.63, 9.78, 25.88], [0.15, 8.53, 25.65], [2.84, 8.35, 25.73], [-0.92, 13.88, 29.27], [1.48, 9.41, 27.81], [4.12, 19.07, 7.16], [3.24, 16.14, 7.22], [5.43, 14.03, 8.84], [2.69, 14.02, 8.77], [2.77, 15.97, 8.99], [4.16, 19.31, 9.01], [2.7, 17.92, 9.2], [5.44, 17.95, 9.2], [3.84, 15.77, 10.54], [1.38, 15.82, 10.54], [4.1, 19.6, 11.02], [1.27, 19.63, 11.1], [2.65, 17.49, 12.24], [5.44, 17.5, 12.18], [5.51, 19.44, 12.45], [1.39, 16.13, 12.46], [5.44, 14.74, 12.67], [2.66, 14.78, 12.75], [1.25, 19.26, 13.84], [4.03, 19.26, 13.84], [1.26, 16.47, 14.4], [4.01, 16.48, 14.41], [5.4, 14.3, 15.52], [2.65, 14.31, 15.53], [2.74, 16.27, 15.79], [4.12, 19.6, 15.79], [2.65, 18.22, 16.04], [5.4, 18.23, 16.05], [4.01, 16.05, 17.16], [1.26, 16.06, 17.17], [4.03, 19.93, 17.73], [1.25, 19.93, 17.74], [2.63, 17.76, 18.85], [5.41, 17.77, 18.86], [5.5, 19.72, 19.11], [1.35, 16.39, 19.11], [5.41, 15.02, 19.37], [2.63, 15.03, 19.38], [1.25, 19.51, 20.49], [4.03, 19.52, 20.5], [1.26, 16.73, 21.05], [4.01, 16.73, 21.06], [5.39, 14.53, 22.37], [2.63, 14.62, 22.24], [2.72, 16.58, 22.42], [4.07, 19.86, 22.48], [2.58, 18.52, 22.65], [5.36, 18.53, 22.79], [3.94, 16.49, 23.84], [1.1, 16.53, 23.68], [3.91, 13.32, 24.37], [1.13, 13.37, 27.34], [2.27, 17.91, 25.62], [5.0, 18.01, 26.11], [5.49, 19.88, 26.69], [0.92, 16.6, 25.6], [5.08, 15.12, 25.48], [2.18, 15.2, 25.52], [2.07, 18.49, 28.05], [0.65, 16.58, 27.66], [1.76, 7.21, 46.65], [5.52, 4.97, 46.07], [1.46, 2.42, 46.21], [0.07, 9.85, 46.18], [5.35, 6.73, 46.38], [1.62, 4.23, 46.3], [5.45, 11.59, 46.59], [1.71, 9.15, 46.3], [4.41, 12.22, 44.96], [2.58, 9.8, 44.82], [4.45, 7.34, 44.86], [2.62, 4.81, 44.81], [2.44, 11.7, 44.82], [4.44, 9.28, 44.8], [2.71, 6.67, 44.94], [4.43, 4.3, 44.76], [1.7, 7.26, 43.26], [5.32, 4.87, 43.16], [1.62, 2.33, 43.2], [5.38, 9.8, 43.17], [5.23, 6.77, 43.21], [1.65, 4.29, 43.2], [5.43, 11.67, 43.27], [1.69, 9.33, 43.18], [4.44, 12.27, 41.6], [2.55, 9.87, 41.6], [4.4, 7.33, 41.6], [2.58, 4.8, 41.6], [2.45, 11.78, 41.6], [4.4, 9.28, 41.6], [2.68, 6.66, 41.6], [4.44, 4.36, 41.6], [1.67, 7.28, 39.98], [5.31, 4.88, 39.98], [1.63, 2.33, 39.98], [5.35, 9.8, 39.98], [5.21, 6.78, 39.98], [1.63, 4.29, 39.98], [5.45, 11.66, 39.98], [1.67, 9.35, 39.98], [4.44, 12.27, 38.37], [2.55, 9.87, 38.37], [4.4, 7.33, 38.37], [2.58, 4.8, 38.37], [2.45, 11.78, 38.37], [4.4, 9.28, 38.37], [2.68, 6.66, 38.37], [4.44, 4.36, 38.37], [1.67, 7.28, 36.75], [5.31, 4.88, 36.75], [1.63, 2.33, 36.75], [5.35, 9.8, 36.75], [5.21, 6.78, 36.75], [1.63, 4.29, 36.75], [5.45, 11.66, 36.75], [1.67, 9.35, 36.75], [4.44, 12.27, 35.13], [2.55, 9.87, 35.13], [4.4, 7.33, 35.13], [2.58, 4.8, 35.13], [2.45, 11.78, 35.13], [4.4, 9.28, 35.13], [2.68, 6.66, 35.13], [4.44, 4.36, 35.13], [1.64, 7.24, 33.53], [5.3, 4.86, 33.54], [1.62, 2.36, 33.53], [5.35, 9.81, 33.56], [5.19, 6.76, 33.53], [1.62, 4.3, 33.55], [5.42, 11.69, 33.45], [1.64, 9.31, 33.61], [4.45, 12.16, 31.72], [2.54, 9.8, 32.06], [4.36, 7.32, 31.94], [2.59, 4.8, 31.96], [2.47, 11.7, 32.04], [4.38, 9.28, 31.99], [2.64, 6.67, 31.9], [4.43, 4.32, 31.97], [1.62, 7.19, 30.22], [5.28, 4.88, 30.35], [1.7, 2.38, 30.32], [5.34, 9.66, 30.39], [5.14, 6.81, 30.32], [1.61, 4.33, 30.39], [-0.02, 11.5, 30.07], [1.65, 9.27, 30.51], [4.68, 11.26, 28.12], [2.57, 9.93, 29.09], [4.26, 7.41, 28.72], [2.66, 4.87, 28.87], [2.76, 11.8, 28.99], [4.29, 9.3, 28.84], [2.62, 6.66, 28.58], [4.33, 4.21, 28.96], [1.76, 17.2, 46.65], [5.52, 14.96, 46.07], [1.46, 12.41, 46.21], [0.07, 19.84, 46.18], [5.35, 16.72, 46.38], [1.62, 14.22, 46.3], [5.45, 1.61, 46.59], [1.71, 19.13, 46.3], [4.41, 2.23, 44.96], [2.58, 19.79, 44.82], [4.45, 17.32, 44.86], [2.62, 14.8, 44.81], [2.44, 1.72, 44.82], [4.44, 19.27, 44.8], [2.71, 16.65, 44.94], [4.43, 14.29, 44.76], [1.7, 17.25, 43.26], [5.32, 14.86, 43.16], [1.62, 12.32, 43.2], [5.38, 19.79, 43.17], [5.23, 16.76, 43.21], [1.65, 14.28, 43.2], [5.43, 1.68, 43.27], [1.69, 19.32, 43.18], [4.44, 2.29, 41.6], [2.55, 19.86, 41.6], [4.4, 17.32, 41.6], [2.58, 14.79, 41.6], [2.45, 1.79, 41.6], [4.4, 19.27, 41.6], [2.68, 16.65, 41.6], [4.44, 14.35, 41.6], [1.67, 17.27, 39.98], [5.31, 14.87, 39.98], [1.63, 12.32, 39.98], [5.35, 19.79, 39.98], [5.21, 16.77, 39.98], [1.63, 14.28, 39.98], [5.45, 1.67, 39.98], [1.67, 19.34, 39.98], [4.44, 2.29, 38.37], [2.55, 19.86, 38.37], [4.4, 17.32, 38.37], [2.58, 14.79, 38.37], [2.45, 1.79, 38.37], [4.4, 19.27, 38.37], [2.68, 16.65, 38.37], [4.44, 14.35, 38.37], [1.67, 17.27, 36.75], [5.31, 14.87, 36.75], [1.63, 12.32, 36.75], [5.35, 19.79, 36.75], [5.21, 16.77, 36.75], [1.63, 14.28, 36.75], [5.45, 1.67, 36.75], [1.67, 19.34, 36.75], [4.44, 2.29, 35.13], [2.55, 19.86, 35.13], [4.4, 17.32, 35.13], [2.58, 14.79, 35.13], [2.45, 1.79, 35.13], [4.4, 19.27, 35.13], [2.68, 16.65, 35.13], [4.44, 14.35, 35.13], [1.72, 17.21, 33.41], [5.32, 14.86, 33.54], [1.62, 12.35, 33.55], [5.38, 19.79, 33.51], [5.23, 16.76, 33.47], [1.66, 14.31, 33.48], [5.42, 1.68, 33.46], [1.69, 19.28, 33.55], [4.46, 2.26, 31.74], [2.59, 19.87, 31.97], [4.46, 17.35, 31.83], [2.66, 14.75, 31.86], [2.47, 1.78, 31.97], [4.47, 19.28, 31.85], [2.73, 16.62, 31.68], [4.49, 14.27, 31.94], [1.85, 17.22, 29.94], [5.5, 14.84, 30.51], [1.64, 12.13, 30.48], [5.52, 19.82, 30.24], [5.35, 16.69, 30.21], [1.67, 14.1, 30.29], [0.01, 1.69, 30.05], [1.76, 19.21, 30.45], [4.48, 2.36, 28.29], [2.8, 19.79, 28.93], [4.83, 17.42, 28.52], [2.32, 13.55, 28.58], [2.77, 1.6, 29.05], [4.63, 19.23, 28.64], [3.27, 16.3, 28.35], [3.18, 15.19, 27.87]], "largest_force_eV_per_A": 0.1}, "notes_on_the_results": {"warnings": ["Alone, the slab of PtF₄ has states deep in its gap, as a face that isn't fully reconstructed does. Its bare levels, the dipole and the work may therefore be far from a real surface's, and so may the line-up where the crystals hardly bond.", "The joined cell has next to no gap in r²SCAN, so the offsets depend on how the states there are filled.", "The joined cell has rearranged, moving an atom of F in PtF₄ by 3.1 Å and an atom of N in ScAl₃N₄ by 1.7 Å, and another search could end elsewhere.", "The crystals have begun to react or mix, and the values include that. These atoms have lost at least half of their shortest bonds to their own crystal, and are bonded to the other: 1 F of PtF₄ (from Pt to Sc), 1 F of PtF₄ (from Pt to Al) and 1 N of ScAl₃N₄ (from Al to Pt)."]}, "run_times": ["structure search with the learned potential PET-MAD and D3 (372 atoms): 1,764 s on 16 vCPUs (AMD EPYC).", "r²SCAN+rVV10 potentials and edges of a bulk crystal in our DFT code, 2 runs (8 to 10 atoms): 4 to 12 s each on 16 vCPUs (AMD EPYC).", "HSE06 band edges of a bulk crystal in our DFT code, 2 runs (8 to 10 atoms): 8 to 19 s each on 16 vCPUs (AMD EPYC).", "r²SCAN+rVV10 relaxation of a slab in our DFT code, 2 runs (372 atoms): 2,702 to 3,608 s each on 60 vCPUs (Intel Xeon).", "r²SCAN+rVV10 single point of a slab in our DFT code (372 atoms): 539 s on 60 vCPUs (Intel Xeon).", "r²SCAN+rVV10 relaxation of a slab in our DFT code, 2 runs (180 to 192 atoms): 397 to 1,884 s each on 16 vCPUs (AMD EPYC).", "r²SCAN+rVV10 single point of a slab in our DFT code, 2 runs (180 to 192 atoms): 104 to 144 s each on 16 vCPUs (AMD EPYC)."]}